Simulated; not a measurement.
{"formula": "CmAt3", "space_group": "R-3", "property": "Bader charges", "method": {"name": "r²SCAN+rVV10, with Bader's analysis of the density", "program": "our DFT code", "known_error": "In our tests on over 100 crystals, our DFT code's and VASP's mean charges of an element differed by 0.01 e in the median, and by about 0.3 e at most, in perchlorates, where our DFT code's match a calculation with all the electrons."}, "notes": ["A Bader charge is not an oxidation state: in a salt it's usually smaller, and in an alloy it also counts how the atoms share the space.", "Our own script averages the atoms' charges, and gives any maximum of the density on a bond between two like atoms of a non-metal or metalloid to those atoms.", "The values leave out spin–orbit coupling.", "The remaining notes are on the crystal's structure and ground state.", "Nearly all the compounds of At and Cm from which the hull is built are copies of like elements' compounds, so a missing competing phase is likelier than usual.", "Spin–orbit coupling, left out unless a result names it, is strong in At. In our r²SCAN tests it raised four astatides' formation energies by 0.2 eV per At atom, lowered KAtF₄'s by as much, and narrowed the astatides' gaps by up to 0.9 eV.", "The gap in r²SCAN+rVV10 is typically 20 to 30% too narrow, by our tests.", "With spin–orbit coupling a gap in r²SCAN+rVV10 is usually too narrow, so it needn't be nearer the real one than the gap without.", "r²SCAN+rVV10 can choose the wrong magnetic order, or give one to a crystal that really has none."], "values": {"mean_charges_e": {"Cm": 1.69, "At": -0.56}, "mean_basin_volumes_Å3": {"Cm": 22.4, "At": 54.3}}, "structure": {"cell": {"a": 7.752, "c": 21.478}, "sites": [["Cm", "6c", 0, 0, 0.1663], ["At", "18f", 0.001, 0.3366, 0.4136]], "relaxed_in": "r²SCAN+rVV10", "starting_structure": "a guess, made by putting other elements into another crystal's structure, with its cell estimated from like compounds, by learned potentials and a fit to DFT's volumes"}, "ground_state": {"method": "r²SCAN+rVV10", "program": "our DFT code", "energy_above_hull_meV_per_atom": 6, "magnetic_order": "antiferromagnetic"}, "notes_on_the_results": {"notes": ["The remaining notes are on the crystal's structure and ground state.", "The crystal lies 6 meV per atom above another structure of this formula, one built by analogy with a form of CeI₃, in space group Cmcm."]}, "run_times": {"this_property": ["Our DFT code, r²SCAN+rVV10 single point with Bader charges (8 atoms, 100 k-points, spin-polarised): 50 s on 16 vCPUs (Intel Xeon)."]}}